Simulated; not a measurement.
{"property": "segregation of a dopant, solute or vacancy to a planar fault", "host": "BN", "host_structure": "zinc-blende", "fault": "intrinsic stacking fault on (1 1 1)", "guest": "Sb on a site of N, neutral", "series": ["Guests on sites of N at the intrinsic stacking fault on (1 1 1) in zinc-blende BN"], "definition": "A segregation energy is that of the cell with the guest at a site, less that with it at the reference, 10.7 Å from the fault's middle. A negative one means that the fault binds the guest. The record is for this charge alone, which needn't be the stable one.", "method": "r²SCAN, with plane waves and PAW, in a fixed periodic cell of 264 sites, in which the faults lie 23 Å apart and the guest 8.8 Å from its images. The learned potential PET-MAD, which knows no charge, relaxed 24 starts, with the guest or its neighbours pushed off each site. r²SCAN relaxed every atom, from each ideal site, shaken and without symmetry. The plane waves faded out smoothly about a cutoff of 510 eV, with Gaussian smearing of 0.01 eV, and energies are taken to zero width. The k-mesh was 3×3×1, shifted off Γ. The DFT code's search for lower electronic states ran on each final structure, and included magnetic ones. HSE06 and PBEsol repeated the main sites as single points on r²SCAN's structures, at 480 and 480 eV. The structures were scaled by 0.999 for PBEsol, which brings the pure host to that functional's own volume. There is no spin–orbit coupling, and no vibration or temperature. Neighbours are listed out to 1.91 Å, or to 1.22 times the nearest one's distance if that is more.", "known_errors": "No segregation energy has been checked against a measurement. Wider or longer cells moved ten guests' energies by 0.003 eV (3%) on average, and at most by 0.019. A search with about three times the starts, and harder shakes, changed one of 32 cases drawn at random by over 0.01 eV: an interstitial H, by 0.08. None of those guests had a lone pair.", "segregation_energy_on_the_site_nearest_the_fault's_middle_eV": {"r2SCAN": -0.412, "HSE06": -0.386, "PBEsol": -0.41}, "agreement": "The methods agree on the sign. They span 0.026, or 6% of their mean size.", "sites": [{"height_ang": -0.26, "segregation_energy_eV": {"r2SCAN": -0.412, "HSE06": -0.386, "PBEsol": -0.41}, "r2SCAN": {"without_the_guest": {"stacking": "hexagonal", "neighbours_ang": "3 B at 1.566, 1 B at 1.575", "bader_charge_e": -2.26}, "neighbours_ang": "3 B at 1.930, 1 B at 1.936", "move_off_the_site_ang": 0.02, "bader_charge_e": 0.53, "gap_on_a_mesh_that_misses_the_band_edges_eV": 3.61}}, {"height_ang": 1.84, "segregation_energy_eV": {"r2SCAN": -0.244, "HSE06": -0.232, "PBEsol": -0.244}, "r2SCAN": {"without_the_guest": {"stacking": "hexagonal", "neighbours_ang": "3 B at 1.564, 1 B at 1.574", "bader_charge_e": -2.26}, "neighbours_ang": "3 B at 1.925, 1 B at 1.935", "move_off_the_site_ang": 0.0, "bader_charge_e": 0.52, "gap_on_a_mesh_that_misses_the_band_edges_eV": 3.59}}, {"height_ang": -2.36, "segregation_energy_eV": {"r2SCAN": -0.12}, "r2SCAN": {"without_the_guest": {"stacking": "cubic", "neighbours_ang": "4 B at 1.564", "bader_charge_e": -2.27}, "neighbours_ang": "4 B at 1.928", "move_off_the_site_ang": 0.01, "bader_charge_e": 0.55, "gap_on_a_mesh_that_misses_the_band_edges_eV": 3.64}}, {"height_ang": 3.93, "segregation_energy_eV": {"r2SCAN": 0.049}, "r2SCAN": {"without_the_guest": {"stacking": "cubic", "neighbours_ang": "4 B at 1.563", "bader_charge_e": -2.26}, "neighbours_ang": "3 B at 1.922, 1 B at 1.927", "move_off_the_site_ang": 0.0, "bader_charge_e": 0.53, "gap_on_a_mesh_that_misses_the_band_edges_eV": 3.62}}, {"height_ang": 10.18, "segregation_energy_eV": {"r2SCAN": 0.0}, "r2SCAN": {"without_the_guest": {"stacking": "cubic", "neighbours_ang": "4 B at 1.563", "bader_charge_e": -2.26}, "neighbours_ang": "3 B at 1.923, 1 B at 1.930", "move_off_the_site_ang": 0.0, "bader_charge_e": 0.54, "gap_on_a_mesh_that_misses_the_band_edges_eV": 3.57}}, {"height_ang": -10.7, "role": "the reference", "stands_at_eV": 0.0, "r2SCAN": {"without_the_guest": {"stacking": "cubic", "neighbours_ang": "4 B at 1.563", "bader_charge_e": -2.26}, "neighbours_ang": "3 B at 1.923, 1 B at 1.930", "move_off_the_site_ang": 0.0, "bader_charge_e": 0.54, "gap_on_a_mesh_that_misses_the_band_edges_eV": 3.56}}], "change_in_the_fault's_energy_for_each_percent_of_those_sites_mJ_per_m2": {"about": "It's an estimate for dilute guests spread at random, with no segregation. One part sums the energies on the 4 atomic planes of N nearest the fault, and is uncertain by about 0.6, from the reference alone. The other is from the fault's own stress, as each per cent changes the lattice by +0.571%, taken as alike along all axes.", "r2SCAN": -5.1, "its_parts": {"from_the_sites": -20.7, "from_the_lattice": 15.6}}, "relaxation_volume_at_the_reference_from_the_cell's_pressure_r2SCAN_ang3": 20.2, "clean_fault_r2SCAN": {"energy_mJ_per_m2": 208, "expansion_along_the_normal_ang": 0.037, "volume_for_each_site_ang3": 5.89}, "perfect_crystal_r2SCAN": {"space_group": "F-43m (216)", "unstrained_cell_to_which_the_indices_refer": {"a_ang": 3.61, "b_ang": 3.61, "c_ang": 3.61, "alpha": 90.0, "beta": 90.0, "gamma": 90.0}, "bulk_modulus_at_fixed_shape_and_sites_GPa": 391, "unstrained_gap_eV": 5.0}, "structures_r2SCAN": {"about": "The atoms are those nearest the guest, in Å from it, with z along the fault's normal.", "cell_ang": [[7.657, -4.421, 0.0], [0.0, 8.842, 0.0], [0.0, 0.0, 22.962]], "at_a_height_of_-0.26_ang": ["Sb 0.000 0.000 0.000", "B 1.565 0.904 0.679", "B 0.000 -1.807 0.679", "B -1.565 0.904 0.679", "B 0.000 0.000 -1.936", "N 1.344 2.290 0.026", "N 2.655 0.019 0.026", "N -1.311 -2.309 0.026", "N 1.311 -2.309 0.026", "N -2.655 0.019 0.026", "N -1.344 2.290 0.026", "N 1.323 0.764 -2.201", "N 0.000 -1.528 -2.201", "N -1.323 0.764 -2.201", "B 0.000 0.000 2.688", "N 1.338 0.772 2.216", "N 0.000 -1.545 2.216", "N -1.338 0.772 2.216"], "at_the_reference": ["Sb 0.000 0.000 0.000", "B -1.566 -0.904 0.654", "B 1.566 -0.904 0.654", "B 0.000 1.808 0.654", "B 0.000 0.000 -1.930", "N 1.318 2.305 0.010", "N 2.655 -0.011 0.010", "N -1.337 -2.294 0.010", "N 1.337 -2.294 0.010", "N -2.655 -0.011 0.010", "N -1.318 2.305 0.010", "N 1.323 0.764 -2.194", "N 0.000 -1.528 -2.194", "N -1.324 0.764 -2.194", "N -1.339 -0.773 2.186", "N 1.339 -0.773 2.186", "N 0.000 1.546 2.186"]}, "run_times": ["r²SCAN relaxation of the perfect crystal, in the DFT code (2 atoms): 6 s on 8 vCPUs (AMD EPYC).", "r²SCAN relaxation of a fault, with single points of it and of the perfect crystal, in the DFT code (22 atoms): 34 s on 16 vCPUs (AMD EPYC).", "a search of a guest's sites and forms on the learned potential PET-MAD (264 atoms): 365 s on 16 vCPUs (Intel Xeon).", "r²SCAN runs of the wide cell without a guest, in the DFT code, 2 runs (264 atoms): 24 to 66 s each on 16 vCPUs (AMD EPYC, Intel Xeon).", "r²SCAN relaxation and single point of a guest at one site, in the DFT code, 6 runs (264 atoms): 212 to 793 s each on 16 vCPUs (AMD EPYC, Intel Xeon).", "HSE06 single points on r²SCAN's structures, in the DFT code (264 atoms): 53 s on one H100.", "PBEsol search for the perfect crystal's volume, in the DFT code (2 atoms): 4 s on 8 vCPUs (AMD EPYC).", "PBEsol single points on r²SCAN's structures, in the DFT code, 3 runs (264 atoms): 101 to 388 s each on 16 vCPUs (AMD EPYC, Intel Xeon)."]}